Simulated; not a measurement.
{"material": "I4/mcm BaTe₂(101) on Pnma MoO₃(100)", "family": "junctions of semiconductors and insulators", "design": {"substrate": "MoO3", "film": "BaTe2", "fit": 1}, "method": "One abrupt interface between two stoichiometric slabs in vacuum, at 0 K, with the film strained to the substrate. Indices are on the axes of each space group's standard setting. Each crystal was relaxed beforehand in r²SCAN+rVV10 in VASP. The learned potential PET-MAD ranked its faces and endings, and with D3 chose the arrangement, and but for magnetic metals and some other magnets set the film's thinning and inner displacements and each slab's far face, which DFT holds as they are. r²SCAN+rVV10 in our DFT code (PAW, 480 eV, dipole correction) relaxed up to 6 Å on each side of the interface, and the same atoms of each slab alone, for up to three pairs of endings. The values are those of the pair with the highest work of separation less the cost of its two cuts, which is the potential's less what the bare slabs gain in DFT. Band edges are those of the unstrained bulk crystals in HSE06, plus any spin–orbit shift from r²SCAN in VASP, lined up by the atoms' potentials in each slab's middle, and followed to the interface along any field there.", "check_against_measurements": {"summary": "The valence offsets were compared with published measurements on 103 pairs, whatever face was measured, and the conduction offsets on 40, many of them derived from measured gaps. They were 0.91 and 0.93 eV off (root mean square). Half of the valence offsets were within 0.38 eV, but 19 missed by over 1 eV, and the worst by 3.9 eV. Sorted afterwards, those with a face that is said to be made neutral by a partly filled plane, or with a warning of a field, did no better than predicting no change, and those with a gap of over 6 eV were about 1.2 eV off. The work and the dipole are unchecked. About a fifth of the library was added after this comparison: most of its magnets, ordered alloys and semimetals, every crystal of over 24 atoms, and those with Pr, Nd or a noble gas.", "properties": {"valence offset": {"bar": "missed, with a mean error in a change of 0.92 eV, against a bar of 0.35 and 1.76 for predicting no change", "least_change_taken_as_resolved": "0.95 eV"}, "conduction offset": {"bar": "missed, with a mean error in a change of 0.70 eV, against a bar of 0.35 and 1.42 for predicting no change", "least_change_taken_as_resolved": "0.95 eV"}}}, "warnings": ["Nothing tests how far the two crystals would react in time, or whether this interface could be grown. Other faces, endings or oxygen contents can give very different values."], "caution": "Some of these results are doubtful; see the notes after them.", "substrate": {"formula": "MoO3", "space_group": "Pnma", "lattice_lengths_A": [13.616, 3.687, 3.901], "face": "(100)", "cells_in_the_ending": 1, "outer_planes_before_relaxing": "O, MoO at 1.8 Å, O at 2.2 Å", "on_the_relaxed_bare_face": "each element's outermost atom lies at a depth of 0.0 Å for O and 1.7 Å for Mo", "hse06_gap_eV": 3.2, "r2scan_rvv10_gap_without_spin_orbit_coupling_eV": 2.25, "spin_orbit_coupling_included": true, "bare_ionisation_energy_eV": 9.56, "bare_electron_affinity_eV": 6.36}, "film": {"formula": "BaTe2", "space_group": "I4/mcm", "lattice_lengths_A": [7.206, 7.206, 8.941], "face": "(101)", "cells_in_the_ending": 1, "outer_planes_before_relaxing": "Te, Ba at 0.6 Å, Te at 1.3 Å, Te at 2.8 Å", "on_the_relaxed_bare_face": "each element's outermost atom lies at a depth of 0.0 Å for Te and 0.6 Å for Ba", "note": "The lattice lengths are the unstrained crystal's, and the bare levels the strained film's.", "hse06_gap_eV": 1.08, "r2scan_rvv10_gap_without_spin_orbit_coupling_eV": 0.75, "spin_orbit_coupling_included": true, "bare_ionisation_energy_eV": 4.2, "bare_electron_affinity_eV": 3.12}, "fit": "2 cells of BaTe₂(101) on 6 of MoO₃(100), with [010] along [010], in 86.3 Å² and 192 atoms; the film is strained by +2.3% and +1.9% in the plane and −1.3% along its normal", "values": {"valence_offset_eV": 2.82, "conduction_offset_eV": 0.7, "work_of_separation_J_per_m2": 0.7, "shortest_distance_across_A": 2.54, "interface_dipole_eV": -2.54, "alignment": "staggered (type II), with the lower conduction edge in MoO₃ and the higher valence edge in BaTe₂"}, "standard_errors": {"valence_offset_eV": 0.2, "conduction_offset_eV": 0.2, "interface_dipole_eV": 0.2}, "definitions": {"valence_offset_eV": "The film's valence edge less the substrate's.", "conduction_offset_eV": "The film's conduction edge less the substrate's.", "work_of_separation_J_per_m2": "The energy to part the interface into two relaxed slabs, with the film still strained.", "shortest_distance_across_A": "The shortest distance between an atom of the substrate and one of the film.", "interface_dipole_eV": "How far joining raises the film's levels against the substrate's, from where a common vacuum level puts them.", "standard_errors": "Rough allowances for tied endings, a field in a slab, charge in r²SCAN's bands or a semimetal's gap on the k-mesh. They aren't statistical, and leave out the method's own error."}, "search": ["the learned potential PET-MAD, with D3's dispersion, relaxed 32 placings, and has a work of separation of 0.84 J/m² for this one", "MoO₃ ends, before relaxing and in one cell of its face, in O, MoO at 1.8 Å, O at 2.2 Å", "BaTe₂ ends, before relaxing and in one cell of its face, in Te, Ba at 0.6 Å, Te at 1.3 Å, Te at 2.8 Å"], "other_endings": [], "bonding": "shortest distance across 2.54 Å (Ba–O, the film's atom first); contacts within 1.17 times their covalent radii and 0.7 Å of both atoms' shortest: Ba–O 7.0 per nm² at 2.54–2.89 Å", "structure": {"cell_A": [[7.374, 0.0, 0.0], [0.0, 11.704, 0.0], [0.0, 0.0, 56.0]], "symbols": "O Mo O O O O Mo O O Mo O O O O Mo O O Mo O O O O Mo O O Mo O O O O Mo O O Mo O O O O Mo O O Mo O O O O Mo O O Mo O O O O Mo O O Mo O O O O Mo O O Mo O O O O Mo O O Mo O O O O Mo O O Mo O O O O Mo O O Mo O O O O Mo O O Mo O O O O Mo O O Mo O O O O Mo O O Mo O O O O Mo O O Mo O O O O Mo O O Mo O O O O Mo O O Mo O O O O Mo O Te Ba Te Te Ba Te Te Ba Te Te Ba Te Te Ba Te Te Ba Te Te Ba Te Te Ba Te Te Ba Te Te Ba Te Te Ba Te Te Ba Te Te Ba Te Te Ba Te Te Ba Te Te Ba Te", "substrate_atoms": 144, "positions_from_the_learned_potential_A": [[0.92, 0.11, 6.94], [0.92, 0.28, 8.6], [0.92, 2.02, 8.81], [2.76, 11.69, 9.14], [0.92, 3.9, 10.97], [2.76, 1.88, 11.27], [2.76, 3.61, 11.5], [2.77, 3.77, 13.17], [0.92, 1.82, 13.76], [0.92, 1.65, 15.43], [0.92, 3.82, 15.65], [2.77, 1.95, 15.96], [0.92, 1.95, 17.78], [2.77, 0.08, 18.09], [2.77, 2.25, 18.31], [2.77, 2.08, 19.97], [0.92, 0.13, 20.57], [0.92, 0.28, 22.22], [0.93, 2.02, 22.48], [2.78, 0.02, 22.91], [0.92, 3.9, 24.65], [2.77, 1.91, 25.08], [2.77, 3.65, 25.06], [2.91, 4.1, 26.72], [0.92, 4.01, 6.94], [0.92, 4.18, 8.6], [0.92, 5.92, 8.81], [2.76, 3.89, 9.14], [0.92, 7.8, 10.97], [2.76, 5.78, 11.27], [2.76, 7.51, 11.5], [2.77, 7.67, 13.17], [0.92, 5.72, 13.76], [0.92, 5.55, 15.43], [0.92, 7.72, 15.65], [2.77, 5.85, 15.96], [0.92, 5.85, 17.78], [2.77, 3.98, 18.09], [2.77, 6.15, 18.31], [2.77, 5.99, 19.97], [0.92, 4.04, 20.57], [0.92, 4.19, 22.22], [0.91, 5.92, 22.48], [2.75, 3.89, 22.83], [0.91, 7.81, 24.82], [2.77, 5.8, 24.75], [2.76, 7.5, 25.09], [2.97, 7.46, 26.81], [0.92, 7.92, 6.94], [0.92, 8.09, 8.6], [0.92, 9.82, 8.81], [2.76, 7.79, 9.14], [0.92, 0.0, 10.97], [2.76, 9.68, 11.27], [2.76, 11.41, 11.5], [2.77, 11.57, 13.17], [0.92, 9.62, 13.76], [0.92, 9.45, 15.43], [0.92, 11.62, 15.65], [2.77, 9.75, 15.96], [0.92, 9.75, 17.78], [2.77, 7.89, 18.09], [2.77, 10.05, 18.31], [2.77, 9.89, 19.97], [0.92, 7.94, 20.57], [0.92, 8.1, 22.21], [0.94, 9.83, 22.48], [2.74, 7.82, 22.82], [0.93, 11.68, 24.72], [2.79, 9.66, 25.0], [2.82, 11.4, 25.13], [2.75, 11.59, 26.85], [4.61, 0.11, 6.94], [4.61, 0.28, 8.6], [4.6, 2.02, 8.81], [6.45, 11.69, 9.14], [4.6, 3.9, 10.97], [6.45, 1.88, 11.27], [6.45, 3.61, 11.5], [6.45, 3.77, 13.17], [4.61, 1.82, 13.76], [4.61, 1.65, 15.43], [4.61, 3.82, 15.65], [6.45, 1.95, 15.96], [4.61, 1.95, 17.78], [6.45, 0.08, 18.09], [6.45, 2.25, 18.31], [6.45, 2.08, 19.97], [4.61, 0.13, 20.57], [4.63, 0.28, 22.22], [4.61, 2.01, 22.47], [6.46, 0.0, 22.8], [4.61, 3.88, 24.53], [6.46, 1.89, 25.1], [6.44, 3.64, 25.06], [6.28, 4.06, 26.72], [4.61, 4.01, 6.94], [4.61, 4.18, 8.6], [4.6, 5.92, 8.81], [6.45, 3.89, 9.14], [4.6, 7.8, 10.97], [6.45, 5.78, 11.27], [6.45, 7.51, 11.5], [6.45, 7.67, 13.17], [4.61, 5.72, 13.76], [4.61, 5.55, 15.43], [4.61, 7.72, 15.65], [6.45, 5.85, 15.96], [4.61, 5.85, 17.78], [6.45, 3.98, 18.09], [6.45, 6.15, 18.31], [6.45, 5.99, 19.97], [4.61, 4.04, 20.57], [4.61, 4.19, 22.22], [4.61, 5.93, 22.46], [6.46, 3.87, 22.83], [4.59, 7.83, 24.54], [6.44, 5.8, 24.76], [6.4, 7.5, 25.08], [6.11, 7.46, 26.78], [4.61, 7.92, 6.94], [4.61, 8.09, 8.6], [4.6, 9.82, 8.81], [6.45, 7.79, 9.14], [4.6, 0.0, 10.97], [6.45, 9.68, 11.27], [6.45, 11.41, 11.5], [6.45, 11.57, 13.17], [4.61, 9.62, 13.76], [4.61, 9.45, 15.43], [4.61, 11.62, 15.65], [6.45, 9.75, 15.96], [4.61, 9.75, 17.78], [6.45, 7.89, 18.09], [6.45, 10.05, 18.31], [6.45, 9.89, 19.97], [4.61, 7.94, 20.57], [4.6, 8.1, 22.23], [4.6, 9.83, 22.48], [6.46, 7.85, 22.84], [4.66, 11.69, 24.78], [6.45, 9.68, 25.13], [6.52, 11.42, 25.31], [6.68, 11.62, 27.0], [5.99, 6.14, 49.06], [1.37, 8.63, 48.5], [2.93, 5.49, 48.13], [0.47, 4.58, 46.81], [1.44, 1.06, 45.81], [0.46, 9.35, 45.27], [2.44, 8.08, 43.73], [1.45, 4.61, 43.13], [6.13, 7.01, 42.47], [4.12, 5.74, 40.98], [1.43, 8.13, 40.33], [0.44, 4.66, 39.73], [2.44, 3.48, 38.19], [1.45, 0.0, 37.59], [2.44, 8.25, 36.93], [0.44, 6.98, 35.44], [1.43, 3.52, 34.79], [4.12, 5.91, 34.19], [2.43, 10.59, 32.47], [1.54, 7.13, 32.15], [2.7, 3.66, 30.87], [0.06, 3.05, 29.95], [1.44, 11.66, 29.06], [0.78, 8.28, 29.03], [2.31, 0.28, 49.06], [5.05, 2.78, 48.5], [6.61, 11.34, 48.13], [4.16, 10.43, 46.81], [5.13, 6.91, 45.81], [4.15, 3.5, 45.27], [6.12, 2.23, 43.73], [5.14, 10.46, 43.13], [2.44, 1.15, 42.47], [0.44, 11.59, 40.98], [5.12, 2.28, 40.33], [4.12, 10.52, 39.73], [6.12, 9.33, 38.19], [5.14, 5.85, 37.59], [6.13, 2.4, 36.93], [4.12, 1.13, 35.44], [5.12, 9.38, 34.79], [0.44, 0.06, 34.19], [6.08, 4.73, 32.44], [5.28, 1.3, 32.19], [6.43, 9.47, 30.91], [3.7, 8.8, 29.92], [4.66, 5.67, 28.17], [4.29, 2.21, 29.1]], "relaxed_positions_A": [[0.92, 0.11, 6.94], [0.92, 0.28, 8.6], [0.92, 2.02, 8.81], [2.76, 11.69, 9.14], [0.92, 3.9, 10.97], [2.76, 1.88, 11.27], [2.76, 3.61, 11.5], [2.77, 3.77, 13.17], [0.92, 1.82, 13.76], [0.92, 1.65, 15.43], [0.92, 3.82, 15.65], [2.77, 1.95, 15.96], [0.92, 1.95, 17.78], [2.77, 0.08, 18.09], [2.77, 2.25, 18.31], [2.77, 2.08, 19.97], [0.92, 0.13, 20.57], [0.93, 0.3, 22.24], [0.93, 2.03, 22.45], [2.78, 0.03, 22.81], [0.92, 3.87, 24.57], [2.77, 1.94, 25.05], [2.76, 3.75, 25.08], [2.85, 4.09, 26.75], [0.92, 4.01, 6.94], [0.92, 4.18, 8.6], [0.92, 5.92, 8.81], [2.76, 3.89, 9.14], [0.92, 7.8, 10.97], [2.76, 5.78, 11.27], [2.76, 7.51, 11.5], [2.77, 7.67, 13.17], [0.92, 5.72, 13.76], [0.92, 5.55, 15.43], [0.92, 7.72, 15.65], [2.77, 5.85, 15.96], [0.92, 5.85, 17.78], [2.77, 3.98, 18.09], [2.77, 6.15, 18.31], [2.77, 5.99, 19.97], [0.92, 4.04, 20.57], [0.92, 4.21, 22.23], [0.91, 5.94, 22.45], [2.76, 3.91, 22.77], [0.91, 7.78, 24.63], [2.78, 5.83, 24.81], [2.76, 7.62, 25.1], [2.91, 7.55, 26.81], [0.92, 7.92, 6.94], [0.92, 8.09, 8.6], [0.92, 9.82, 8.81], [2.76, 7.79, 9.14], [0.92, 0.0, 10.97], [2.76, 9.68, 11.27], [2.76, 11.41, 11.5], [2.77, 11.57, 13.17], [0.92, 9.62, 13.76], [0.92, 9.45, 15.43], [0.92, 11.62, 15.65], [2.77, 9.75, 15.96], [0.92, 9.75, 17.78], [2.77, 7.89, 18.09], [2.77, 10.05, 18.31], [2.77, 9.89, 19.97], [0.92, 7.94, 20.57], [0.91, 8.11, 22.23], [0.93, 9.85, 22.45], [2.75, 7.84, 22.75], [0.94, 11.66, 24.56], [2.77, 9.69, 24.99], [2.8, 11.51, 25.11], [2.75, 11.62, 26.82], [4.61, 0.11, 6.94], [4.61, 0.28, 8.6], [4.6, 2.02, 8.81], [6.45, 11.69, 9.14], [4.6, 3.9, 10.97], [6.45, 1.88, 11.27], [6.45, 3.61, 11.5], [6.45, 3.77, 13.17], [4.61, 1.82, 13.76], [4.61, 1.65, 15.43], [4.61, 3.82, 15.65], [6.45, 1.95, 15.96], [4.61, 1.95, 17.78], [6.45, 0.08, 18.09], [6.45, 2.25, 18.31], [6.45, 2.08, 19.97], [4.61, 0.13, 20.57], [4.63, 0.3, 22.23], [4.62, 2.03, 22.45], [6.46, 0.02, 22.79], [4.6, 3.84, 24.51], [6.48, 1.93, 25.05], [6.44, 3.75, 25.07], [6.3, 4.05, 26.75], [4.61, 4.01, 6.94], [4.61, 4.18, 8.6], [4.6, 5.92, 8.81], [6.45, 3.89, 9.14], [4.6, 7.8, 10.97], [6.45, 5.78, 11.27], [6.45, 7.51, 11.5], [6.45, 7.67, 13.17], [4.61, 5.72, 13.76], [4.61, 5.55, 15.43], [4.61, 7.72, 15.65], [6.45, 5.85, 15.96], [4.61, 5.85, 17.78], [6.45, 3.98, 18.09], [6.45, 6.15, 18.31], [6.45, 5.99, 19.97], [4.61, 4.04, 20.57], [4.61, 4.21, 22.23], [4.61, 5.94, 22.43], [6.45, 3.91, 22.78], [4.58, 7.8, 24.49], [6.43, 5.84, 24.83], [6.41, 7.64, 25.08], [6.13, 7.58, 26.78], [4.61, 7.92, 6.94], [4.61, 8.09, 8.6], [4.6, 9.82, 8.81], [6.45, 7.79, 9.14], [4.6, 0.0, 10.97], [6.45, 9.68, 11.27], [6.45, 11.41, 11.5], [6.45, 11.57, 13.17], [4.61, 9.62, 13.76], [4.61, 9.45, 15.43], [4.61, 11.62, 15.65], [6.45, 9.75, 15.96], [4.61, 9.75, 17.78], [6.45, 7.89, 18.09], [6.45, 10.05, 18.31], [6.45, 9.89, 19.97], [4.61, 7.94, 20.57], [4.6, 8.12, 22.23], [4.6, 9.85, 22.45], [6.45, 7.85, 22.77], [4.64, 11.67, 24.65], [6.46, 9.71, 25.04], [6.51, 11.54, 25.2], [6.68, 11.65, 26.89], [5.91, 6.09, 48.96], [1.29, 8.58, 48.39], [2.85, 5.44, 48.03], [0.39, 4.53, 46.71], [1.36, 1.01, 45.71], [0.38, 9.31, 45.17], [2.36, 8.04, 43.63], [1.37, 4.56, 43.02], [6.04, 6.96, 42.37], [4.04, 5.69, 40.88], [1.35, 8.09, 40.23], [0.36, 4.62, 39.63], [2.36, 3.43, 38.09], [1.37, -0.05, 37.49], [2.36, 8.2, 36.83], [0.35, 6.93, 35.34], [1.35, 3.48, 34.69], [4.04, 5.86, 34.09], [2.36, 10.51, 32.36], [1.5, 7.06, 32.02], [2.7, 3.6, 30.8], [-0.04, 3.04, 29.89], [1.35, 11.69, 28.94], [0.78, 8.32, 28.96], [2.23, 0.24, 48.96], [4.97, 2.73, 48.39], [6.53, 11.3, 48.03], [4.08, 10.39, 46.71], [5.05, 6.86, 45.71], [4.06, 3.45, 45.17], [6.04, 2.19, 43.63], [5.06, 10.41, 43.02], [2.36, 1.11, 42.37], [0.35, 11.54, 40.88], [5.03, 2.23, 40.23], [4.04, 10.47, 39.63], [6.04, 9.28, 38.09], [5.06, 5.81, 37.49], [6.04, 2.35, 36.83], [4.04, 1.08, 35.34], [5.03, 9.33, 34.69], [0.36, 0.01, 34.09], [6.0, 4.67, 32.33], [5.21, 1.23, 32.08], [6.45, 9.45, 30.85], [3.7, 8.88, 29.9], [4.63, 5.73, 28.06], [4.34, 2.27, 29.01]], "largest_force_eV_per_A": 0.066}, "notes_on_the_results": {"warnings": ["Alone, the slab of BaTe₂ has states deep in its gap, as a face that isn't fully reconstructed does. Its bare levels, the dipole and the work may therefore be far from a real surface's, and so may the line-up where the crystals hardly bond.", "In r²SCAN's narrower gaps the two crystals' bands overlap, so charge that passes between them may make the offsets too small.", "The joined cell has rearranged, moving an atom of Ba in BaTe₂ by 1.5 Å, and another search could end elsewhere."]}, "run_times": ["structure search with the learned potential PET-MAD and D3 (192 atoms): 581 s on 16 vCPUs (Intel Xeon).", "r²SCAN+rVV10 potentials and edges of a bulk crystal in our DFT code, 2 runs (6 to 16 atoms): 6 to 13 s each on 16 vCPUs (AMD EPYC, Intel Xeon).", "HSE06 band edges of a bulk crystal in our DFT code, 2 runs (6 to 16 atoms): 13 to 25 s each on 16 vCPUs (AMD EPYC, Intel Xeon).", "r²SCAN+rVV10 relaxation of a slab in our DFT code, 3 runs (48 to 192 atoms): 105 to 2,734 s each on 16 vCPUs (Intel Xeon).", "r²SCAN+rVV10 single point of a slab in our DFT code, 3 runs (48 to 192 atoms): 79 to 648 s each on 16 vCPUs (Intel Xeon)."]}